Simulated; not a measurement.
{"material": "Cmcm ZrSi₂(010) on Fm-3m BaF₂(111)", "family": "metals on semiconductors and insulators", "design": {"substrate": "BaF2", "film": "ZrSi2", "fit": 1}, "method": "One abrupt interface between two stoichiometric slabs in vacuum, at 0 K, with the film strained to the substrate. Indices are on the axes of each space group's standard setting. Each crystal was relaxed beforehand in r²SCAN+rVV10 in VASP. The learned potential PET-MAD ranked its faces and endings, and with D3 chose the arrangement, and but for magnetic metals and some other magnets set the film's thinning and inner displacements and each slab's far face, which DFT holds as they are. r²SCAN+rVV10 in our DFT code (PAW, 480 eV, dipole correction) relaxed up to 6 Å on each side of the interface, and the same atoms of each slab alone, for up to three pairs of endings. The values are those of the pair with the highest work of separation less the cost of its two cuts, which is the potential's less what the bare slabs gain in DFT. Band edges are those of the unstrained bulk crystals in HSE06, plus any spin–orbit shift from r²SCAN in VASP, lined up by the atoms' potentials in each slab's middle, and followed to the interface along any field there.", "check_against_measurements": {"summary": "The barriers were compared with published measurements on 249 pairs, whatever face was measured and with a pair's two barriers related by its measured gap, and were 0.45 eV off for electrons and 0.53 for holes (root mean square), with the largest misses on wide gaps. Their differences between two substrates under one metal beat predicting none, though for electrons only narrowly without the gaps of over 5 eV, but those between two metals on one substrate didn't: they were 0.44 eV off against 0.38, though 70% of those measured at 0.2 eV or more had the right sign. The works were compared with those of 62 pairs, mostly from liquid drops on ceramics or glass and then raised by 28% (the median by which the solid metals' calculated surface energies exceed their liquids' measured surface tensions), and were 0.76 J/m² too high on average, most of all on nitrides, SiC and diamond, and their differences were worse than predicting none (1.04 against 0.54 J/m²). The dipole is unchecked. Where two metals' barriers were calculated to differ by 0.65 eV or more, the measured difference was typically a third of that, so a ranking of metals is the calculation's, and may not hold in real contacts. The 25 electron barriers that were calculated at 0.6 eV or less, with 1.5 eV or more for holes, were 0.5 eV too low on average. About a fifth of the library was added after this comparison: most of its magnets, ordered alloys and semimetals, every crystal of over 24 atoms, and those with Pr, Nd or a noble gas. Eleven electron barriers with those metals, seven of them Cr's, were then 0.77 eV off, or 0.43 without Cr on BN, which was 2.2 eV too low. Three more were stopped unfinished.", "properties": {"electron barrier": {"bar": "missed, with an error in a change of substrate of 0.63 eV, against a bar of 0.40 and 1.31 for predicting no change", "least_change_taken_as_resolved": "0.65 eV"}, "hole barrier": {"bar": "missed, with an error in a change of substrate of 0.80 eV, against a bar of 0.40 and 1.71 for predicting no change", "least_change_taken_as_resolved": "0.8 eV"}}, "failed": {"a barrier's change between two metals on one substrate": "an error of 0.44 eV, against a bar of 0.40 and 0.38 for predicting no change", "work of separation": "an error in a change of 1.04 J/m², against a bar of 0.45 and 0.54 for predicting no change"}}, "known_limit": "Against measurements of liquid metals on crystals with a gap, this method's works of separation did worse than predicting no change. They are those of ideal, clean faces, and can be many times the measured ones, above all on diamond, SiC and nitrides. Our DFT code often warns that a k-mesh, which is shifted off Γ, lacks the crystal's symmetry. For 107 bulk crystals with that warning, the HSE06 gaps were within 0.1 eV of VASP's. Its effect on the slabs is untested.", "warnings": ["Nothing tests how far the two crystals would react in time, or whether this interface could be grown. Other faces, endings or oxygen contents can give very different values."], "caution": "Some of these results are doubtful; see the notes after them.", "substrate": {"formula": "BaF2", "space_group": "Fm-3m", "lattice_lengths_A": [6.155, 6.155, 6.155], "face": "(111)", "cells_in_the_ending": 1, "outer_planes_before_relaxing": "F, Ba at 0.9 Å, F at 1.8 Å", "on_the_relaxed_bare_face": "each element's outermost atom lies at a depth of 0.0 Å for F and 0.8 Å for Ba", "hse06_gap_eV": 8.84, "r2scan_rvv10_gap_without_spin_orbit_coupling_eV": 7.31, "spin_orbit_coupling_included": true, "bare_ionisation_energy_eV": 8.93, "bare_electron_affinity_eV": 0.1}, "film": {"formula": "ZrSi2", "space_group": "Cmcm", "lattice_lengths_A": [3.682, 14.811, 3.664], "face": "(010)", "cells_in_the_ending": 1, "outer_planes_before_relaxing": "Zr, Si at 0.8 Å, Si at 2.3 Å", "on_the_relaxed_bare_face": "each element's outermost atom lies at a depth of 0.0 Å for Si and 0.6 Å for Zr", "note": "The lattice lengths are the unstrained crystal's, and the bare levels the strained film's.", "bare_work_function_eV": 4.17}, "fit": "6 cells of ZrSi₂(010) on 5 of BaF₂(111), with [100] along [1-21], in 82.0 Å² and 162 atoms; the film is strained by +2.4% and −1.0% in the plane and −0.4% along its normal", "values": {"electron_barrier_eV": 1.9, "hole_barrier_eV": 6.93, "work_of_separation_J_per_m2": 0.97, "shortest_distance_across_A": 2.13, "interface_dipole_eV": 2.17}, "standard_errors": {}, "definitions": {"electron_barrier_eV": "The substrate's conduction edge less the Fermi level.", "hole_barrier_eV": "The Fermi level less the substrate's valence edge.", "work_of_separation_J_per_m2": "The energy to part the interface into two relaxed slabs, with the film still strained.", "shortest_distance_across_A": "The shortest distance between an atom of the substrate and one of the film.", "interface_dipole_eV": "How far joining raises the film's levels against the substrate's, from where a common vacuum level puts them."}, "search": ["the learned potential PET-MAD, with D3's dispersion, relaxed 30 placings of 3 pairs of endings, and has a work of separation of 1.22 J/m² for this one", "BaF₂ ends, before relaxing and in one cell of its face, in F, Ba at 0.9 Å, F at 1.8 Å", "ZrSi₂ ends, before relaxing and in one cell of its face, in Zr, Si at 0.8 Å, Si at 2.3 Å"], "other_endings": ["in the same DFT with ZrSi₂ ending in Si₂, Zr at 2.1 Å, Si at 2.9 Å, which ranks 0.39 J/m² behind: electron barrier 3.32 eV, hole barrier 5.52 eV, dipole +2.04 eV and work of separation 0.71 J/m², with a bare work function of 5.45 eV for ZrSi₂ and Si–F nearest across (its joined cell's furthest atom, of F, moved 1.96 Å; less sure, for a rearranged joined cell)", "in the same DFT with ZrSi₂ ending in Si, Zr at 0.8 Å, Si₂ at 2.9 Å, which ranks 0.47 J/m² behind: electron barrier 2.73 eV, hole barrier 6.10 eV, dipole +1.40 eV and work of separation 0.50 J/m², with a bare work function of 4.23 eV for ZrSi₂ and Zr–F nearest across (its joined cell's furthest atom, of F, moved 1.82 Å; less sure, for a rearranged joined cell)"], "bonding": "shortest distance across 2.13 Å (Zr–F, the film's atom first); contacts within 1.17 times their covalent radii and 0.7 Å of both atoms' shortest: Zr–F 6.1 per nm² at 2.13–2.37 Å, Si–Ba 3.7 per nm² at 3.40–3.46 Å, Zr–Ba 2.4 per nm² at 3.89–4.39 Å", "structure": {"cell_A": [[0.0, 7.539, 0.0], [-10.881, -3.769, 0.0], [0.0, 0.0, 48.0]], "symbols": "F Ba F F Ba F F Ba F F Ba F F Ba F F Ba F F Ba F F Ba F F Ba F F Ba F F Ba F F Ba F F Ba F F Ba F F Ba F F Ba F F Ba F F Ba F F Ba F F Ba F F Ba F F Ba F F Ba F F Ba F F Ba F F Ba F F Ba F F Ba F F Ba F F Ba F Si Si Zr Si Si Zr Si Si Zr Si Si Zr Si Si Zr Si Si Zr Si Si Zr Si Si Zr Si Si Zr Si Si Zr Si Si Zr Si Si Zr Si Si Zr Si Si Zr Si Si Zr Si Si Zr Si Si Zr Si Si Zr Si Si Zr Si Si Zr Si Si Zr Si Si Zr Si Si Zr Si Si Zr", "substrate_atoms": 90, "positions_from_the_learned_potential_A": [[-8.7, -0.0, 6.83], [-6.53, 1.25, 7.66], [-8.71, 2.51, 8.57], [-6.53, 1.26, 10.3], [-8.71, 2.51, 11.21], [-8.7, -0.0, 12.11], [-8.7, 2.51, 13.89], [-8.7, -0.0, 14.78], [-6.53, 1.26, 15.67], [-8.7, -0.0, 17.44], [-6.53, 1.26, 18.33], [-8.7, 2.51, 19.22], [-6.53, 1.26, 21.0], [-8.71, 2.51, 21.83], [-8.71, 0.01, 22.86], [-8.7, 2.43, 24.73], [-8.71, -0.06, 25.44], [-5.58, 1.63, 26.66], [-4.35, -0.0, 6.83], [-2.18, 1.25, 7.66], [-4.35, 2.51, 8.57], [-2.18, 1.26, 10.3], [-4.36, 2.51, 11.21], [-4.35, -0.0, 12.11], [-4.35, 2.51, 13.89], [-4.35, -0.0, 14.78], [-2.18, 1.26, 15.67], [-4.35, -0.0, 17.44], [-2.18, 1.26, 18.33], [-4.35, 2.51, 19.22], [-2.18, 1.26, 21.0], [-4.37, 2.51, 21.8], [-4.35, -0.02, 22.79], [-4.37, 2.51, 24.48], [-4.21, -0.04, 25.37], [-1.91, 1.38, 26.52], [-6.53, 3.77, 6.83], [-4.36, 5.02, 7.66], [-6.53, -1.26, 8.57], [-4.35, 5.03, 10.3], [-6.53, -1.26, 11.21], [-6.53, 3.77, 12.11], [-6.53, -1.26, 13.89], [-6.53, 3.77, 14.78], [-4.35, 5.03, 15.67], [-6.53, 3.77, 17.44], [-4.35, 5.03, 18.33], [-6.53, -1.26, 19.22], [-4.35, 5.03, 21.0], [-6.53, -1.26, 21.83], [-6.58, 3.79, 22.87], [-6.52, -1.16, 24.67], [-6.55, 3.76, 25.48], [-4.59, 5.14, 26.52], [-10.88, 3.77, 6.83], [-8.71, -2.52, 7.66], [-0.0, 2.51, 8.57], [-8.7, -2.51, 10.3], [-0.0, 2.51, 11.21], [0.0, 0.0, 12.11], [-10.88, -1.26, 13.89], [0.0, 0.0, 14.78], [-8.7, -2.51, 15.67], [0.0, 0.0, 17.44], [-8.7, -2.51, 18.33], [-10.88, -1.26, 19.22], [-8.7, -2.51, 21.0], [-0.0, 2.51, 21.83], [-10.83, -3.75, 22.87], [-0.01, 2.6, 24.67], [-10.85, 3.76, 25.48], [-8.7, -2.45, 26.44], [-2.18, 3.77, 6.83], [-0.0, 5.02, 7.66], [-2.18, 6.28, 8.57], [-10.88, 1.26, 10.3], [-2.18, 6.28, 11.21], [-2.18, 3.77, 12.11], [-2.18, 6.28, 13.89], [-2.18, 3.77, 14.78], [-10.88, 1.26, 15.67], [-2.18, 3.77, 17.44], [0.0, 5.03, 18.33], [-2.18, 6.28, 19.22], [0.0, 5.03, 21.0], [-2.16, 6.28, 21.8], [-2.17, 3.76, 22.79], [-2.14, 6.28, 24.49], [-2.31, 3.73, 25.37], [-0.91, 5.38, 26.66], [-5.06, 3.43, 41.17], [-6.87, 1.55, 41.15], [-6.87, 3.43, 38.99], [-5.06, 1.55, 38.28], [-6.87, -2.22, 36.71], [-5.06, 3.43, 35.93], [-5.06, 5.32, 33.81], [-6.87, 3.43, 33.79], [-6.87, 1.54, 31.69], [-5.05, 3.45, 30.84], [-6.87, 3.47, 29.22], [-5.01, 5.3, 28.7], [-5.06, -0.34, 41.17], [-6.87, -2.22, 41.15], [-6.87, -0.34, 38.99], [-5.06, 5.32, 38.28], [-6.87, 1.55, 36.71], [-5.06, -0.34, 35.93], [-5.06, 1.55, 33.81], [-6.87, -0.34, 33.79], [-6.87, -2.22, 31.68], [-5.07, -0.35, 30.82], [-6.88, -0.38, 29.12], [-5.12, 1.56, 28.76], [-8.69, 3.43, 41.17], [-10.5, 1.55, 41.15], [-10.5, 3.43, 38.99], [-8.69, 1.55, 38.28], [-10.5, -2.22, 36.71], [-8.68, 3.43, 35.93], [-8.68, -2.22, 33.81], [-10.5, 3.43, 33.79], [-10.5, 1.54, 31.69], [-8.69, 3.47, 30.87], [-10.5, 3.47, 29.22], [-8.69, -2.26, 28.68], [-8.69, -0.34, 41.17], [-10.5, -2.22, 41.15], [-10.5, -0.34, 38.99], [-8.69, -2.22, 38.28], [-10.5, 1.55, 36.71], [-8.68, -0.34, 35.93], [-8.68, 1.55, 33.81], [-10.5, -0.34, 33.79], [-10.5, -2.22, 31.68], [-8.68, -0.38, 30.82], [-10.49, -0.38, 29.14], [-8.69, 1.56, 28.93], [-1.44, -0.34, 41.17], [-3.24, 5.32, 41.15], [-3.25, -0.34, 38.99], [-1.43, 5.32, 38.28], [-3.24, 1.55, 36.71], [-1.43, -0.34, 35.93], [-1.43, 1.55, 33.81], [-3.24, -0.34, 33.79], [-3.24, 5.32, 31.68], [-1.44, -0.32, 30.84], [-3.26, -0.34, 29.21], [-1.48, 1.53, 28.7], [-1.44, 3.43, 41.17], [-3.24, 1.55, 41.15], [-3.25, 3.43, 38.99], [-1.43, 1.55, 38.28], [-3.24, 5.32, 36.71], [-1.43, 3.43, 35.93], [-1.43, 5.32, 33.81], [-3.24, 3.43, 33.79], [-3.25, 1.55, 31.68], [-1.42, 3.42, 30.82], [-3.23, 3.43, 29.21], [-1.37, 5.33, 28.76]], "relaxed_positions_A": [[-8.7, -0.0, 6.83], [-6.53, 1.25, 7.66], [-8.71, 2.51, 8.57], [-6.53, 1.26, 10.3], [-8.71, 2.51, 11.21], [-8.7, 0.0, 12.11], [-8.7, 2.51, 13.89], [-8.7, 0.0, 14.78], [-6.53, 1.26, 15.67], [-8.7, 0.0, 17.44], [-6.53, 1.26, 18.33], [-8.7, 2.51, 19.22], [-6.53, 1.26, 21.0], [-8.7, 2.52, 21.91], [-8.75, -0.01, 22.79], [-8.66, 2.44, 24.63], [-8.9, -0.06, 25.43], [-4.44, 2.22, 26.79], [-4.35, -0.0, 6.83], [-2.18, 1.25, 7.66], [-4.35, 2.51, 8.57], [-2.18, 1.26, 10.3], [-4.36, 2.51, 11.21], [-4.35, 0.0, 12.11], [-4.35, 2.51, 13.89], [-4.35, 0.0, 14.78], [-2.18, 1.26, 15.67], [-4.35, 0.0, 17.44], [-2.18, 1.26, 18.33], [-4.35, 2.51, 19.22], [-2.18, 1.26, 21.0], [-4.38, 2.52, 21.83], [-4.35, -0.02, 22.76], [-4.5, 2.49, 24.34], [-4.34, 0.01, 25.42], [-1.71, 1.47, 26.66], [-6.53, 3.77, 6.83], [-4.36, 5.02, 7.66], [-6.53, -1.26, 8.57], [-4.35, 5.03, 10.3], [-6.53, -1.26, 11.21], [-6.53, 3.77, 12.11], [-6.53, -1.26, 13.89], [-6.53, 3.77, 14.78], [-4.35, 5.03, 15.67], [-6.53, 3.77, 17.44], [-4.35, 5.03, 18.33], [-6.53, -1.26, 19.22], [-4.35, 5.03, 21.0], [-6.54, -1.26, 21.91], [-6.58, 3.8, 22.85], [-6.58, -1.2, 24.56], [-6.52, 3.78, 25.6], [-4.42, 5.12, 26.52], [-10.88, 3.77, 6.83], [-8.71, -2.52, 7.66], [-0.0, 2.51, 8.57], [-8.7, -2.51, 10.3], [-0.0, 2.51, 11.21], [0.0, 0.0, 12.11], [-10.88, -1.26, 13.89], [0.0, 0.0, 14.78], [-8.7, -2.51, 15.67], [0.0, 0.0, 17.44], [-8.7, -2.51, 18.33], [-10.88, -1.26, 19.22], [-8.7, -2.51, 21.0], [-0.03, 2.5, 21.9], [-10.86, -3.79, 22.85], [-0.13, 2.49, 24.57], [-10.82, 3.7, 25.56], [-8.69, -2.45, 26.4], [-2.18, 3.77, 6.83], [-0.0, 5.02, 7.66], [-2.18, 6.28, 8.57], [-10.88, 1.26, 10.3], [-2.18, 6.28, 11.21], [-2.18, 3.77, 12.11], [-2.18, 6.28, 13.89], [-2.18, 3.77, 14.78], [-10.88, 1.26, 15.67], [-2.18, 3.77, 17.44], [0.0, 5.03, 18.33], [-2.18, 6.28, 19.22], [0.0, 5.03, 21.0], [-2.17, 6.27, 21.91], [-2.21, 3.77, 22.82], [-2.21, 6.3, 24.59], [-2.43, 3.68, 25.5], [-0.6, 5.12, 26.59], [-4.78, 3.49, 41.26], [-6.59, 1.61, 41.24], [-6.59, 3.49, 39.08], [-4.78, 1.61, 38.37], [-6.59, -2.16, 36.8], [-4.78, 3.5, 36.02], [-4.78, 5.38, 33.9], [-6.59, 3.5, 33.88], [-6.59, 1.68, 31.8], [-4.76, 3.52, 30.97], [-6.59, 3.54, 29.42], [-4.82, 5.46, 28.74], [-4.78, -0.28, 41.26], [-6.59, -2.16, 41.24], [-6.59, -0.28, 39.08], [-4.78, 5.38, 38.37], [-6.59, 1.61, 36.8], [-4.78, -0.27, 36.02], [-4.78, 1.61, 33.9], [-6.59, -0.27, 33.88], [-6.6, -2.21, 31.79], [-4.91, -0.29, 30.83], [-6.61, -0.21, 27.94], [-4.85, 1.6, 28.79], [-8.41, 3.49, 41.26], [-10.22, 1.61, 41.24], [-10.22, 3.49, 39.08], [-8.4, 1.61, 38.37], [-10.22, -2.16, 36.8], [-8.4, 3.5, 36.02], [-8.4, -2.16, 33.9], [-10.22, 3.5, 33.88], [-10.21, 1.57, 31.77], [-8.49, 3.52, 30.88], [-10.16, 3.48, 28.95], [-8.36, -2.12, 28.71], [-8.41, -0.28, 41.26], [-10.22, -2.16, 41.24], [-10.22, -0.28, 39.08], [-8.4, -2.16, 38.37], [-10.22, 1.61, 36.8], [-8.4, -0.27, 36.02], [-8.4, 1.61, 33.9], [-10.22, -0.27, 33.88], [-10.21, -2.12, 31.77], [-8.27, -0.3, 30.86], [-10.2, -0.32, 29.41], [-8.31, 1.54, 28.93], [-1.15, -0.28, 41.26], [-2.96, 5.38, 41.24], [-2.96, -0.28, 39.08], [-1.15, 5.38, 38.37], [-2.96, 1.61, 36.8], [-1.15, -0.27, 36.02], [-1.15, 1.61, 33.9], [-2.96, -0.27, 33.88], [-2.96, 5.42, 31.75], [-1.05, -0.28, 30.84], [-2.97, -0.3, 29.4], [-1.18, 1.58, 28.77], [-1.15, 3.49, 41.26], [-2.96, 1.61, 41.24], [-2.96, 3.49, 39.08], [-1.15, 1.61, 38.37], [-2.96, 5.38, 36.8], [-1.15, 3.5, 36.02], [-1.15, 5.38, 33.9], [-2.96, 3.5, 33.88], [-2.98, 1.57, 31.74], [-1.17, 3.49, 30.95], [-2.96, 3.54, 29.37], [-1.07, 5.35, 28.76]], "largest_force_eV_per_A": 0.065}, "notes_on_the_results": {"warnings": ["The joined cell has rearranged, moving an atom of F in BaF₂ by 2.3 Å and an atom of Si in ZrSi₂ by 1.5 Å, and another search could end elsewhere.", "Alone, the slab of ZrSi₂ has rearranged, moving an atom of Si by 1.2 Å. Its bare levels are that slab's, and the work is measured against it."]}, "run_times": ["structure search with the learned potential PET-MAD and D3 (162 atoms): 157 s on 16 vCPUs (Intel Xeon).", "r²SCAN+rVV10 potentials and edges of a bulk crystal in our DFT code (3 atoms): 10 s on 16 vCPUs (AMD EPYC).", "HSE06 band edges of a bulk crystal in our DFT code (3 atoms): 6 s on 16 vCPUs (AMD EPYC).", "r²SCAN+rVV10 relaxation of a slab in our DFT code, 8 runs (72 to 162 atoms): 56 to 1,291 s each on 16 vCPUs (AMD EPYC).", "r²SCAN+rVV10 single point of a slab in our DFT code, 3 runs (162 atoms): 182 to 744 s each on 60 vCPUs (AMD EPYC, Intel Xeon).", "r²SCAN+rVV10 single point of a slab in our DFT code, 4 runs (72 to 90 atoms): 73 to 156 s each on 16 vCPUs (AMD EPYC)."]}